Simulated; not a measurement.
{"material": "Cmcm NiB(111) on Pnma Sb₂S₃(101)", "family": "metals on semiconductors and insulators", "design": {"substrate": "Sb2S3", "film": "NiB", "fit": 1}, "method": "One abrupt interface between two stoichiometric slabs in vacuum, at 0 K, with the film strained to the substrate. Indices are on the axes of each space group's standard setting. Each crystal was relaxed beforehand in r²SCAN+rVV10 in VASP. The learned potential PET-MAD ranked its faces and endings, and with D3 chose the arrangement, and but for magnetic metals and some other magnets set the film's thinning and inner displacements and each slab's far face, which DFT holds as they are. r²SCAN+rVV10 in our DFT code (PAW, 480 eV, dipole correction) relaxed up to 6 Å on each side of the interface, and the same atoms of each slab alone, for up to three pairs of endings. The values are those of the pair with the highest work of separation less the cost of its two cuts, which is the potential's less what the bare slabs gain in DFT. Band edges are those of the unstrained bulk crystals in HSE06, plus any spin–orbit shift from r²SCAN in VASP, lined up by the atoms' potentials in each slab's middle, and followed to the interface along any field there.", "check_against_measurements": {"summary": "The barriers were compared with published measurements on 249 pairs, whatever face was measured and with a pair's two barriers related by its measured gap, and were 0.45 eV off for electrons and 0.53 for holes (root mean square), with the largest misses on wide gaps. Their differences between two substrates under one metal beat predicting none, though for electrons only narrowly without the gaps of over 5 eV, but those between two metals on one substrate didn't: they were 0.44 eV off against 0.38, though 70% of those measured at 0.2 eV or more had the right sign. The works were compared with those of 62 pairs, mostly from liquid drops on ceramics or glass and then raised by 28% (the median by which the solid metals' calculated surface energies exceed their liquids' measured surface tensions), and were 0.76 J/m² too high on average, most of all on nitrides, SiC and diamond, and their differences were worse than predicting none (1.04 against 0.54 J/m²). The dipole is unchecked. Where two metals' barriers were calculated to differ by 0.65 eV or more, the measured difference was typically a third of that, so a ranking of metals is the calculation's, and may not hold in real contacts. The 25 electron barriers that were calculated at 0.6 eV or less, with 1.5 eV or more for holes, were 0.5 eV too low on average. About a fifth of the library was added after this comparison: most of its magnets, ordered alloys and semimetals, every crystal of over 24 atoms, and those with Pr, Nd or a noble gas. Eleven electron barriers with those metals, seven of them Cr's, were then 0.77 eV off, or 0.43 without Cr on BN, which was 2.2 eV too low. Three more were stopped unfinished.", "properties": {"electron barrier": {"bar": "missed, with an error in a change of substrate of 0.63 eV, against a bar of 0.40 and 1.31 for predicting no change", "least_change_taken_as_resolved": "0.65 eV"}, "hole barrier": {"bar": "missed, with an error in a change of substrate of 0.80 eV, against a bar of 0.40 and 1.71 for predicting no change", "least_change_taken_as_resolved": "0.8 eV"}}, "failed": {"a barrier's change between two metals on one substrate": "an error of 0.44 eV, against a bar of 0.40 and 0.38 for predicting no change", "work of separation": "an error in a change of 1.04 J/m², against a bar of 0.45 and 0.54 for predicting no change"}}, "known_limit": "Against measurements of liquid metals on crystals with a gap, this method's works of separation did worse than predicting no change. They are those of ideal, clean faces, and can be many times the measured ones, above all on diamond, SiC and nitrides.", "warnings": ["Nothing tests how far the two crystals would react in time, or whether this interface could be grown. Other faces, endings or oxygen contents can give very different values."], "caution": "Some of these results are doubtful; see the notes after them.", "substrate": {"formula": "Sb2S3", "space_group": "Pnma", "lattice_lengths_A": [11.443, 3.839, 11.22], "face": "(101)", "cells_in_the_ending": 1, "outer_planes_before_relaxing": "S, S at 1.3 Å, Sb at 1.7 Å, SbS at 2.1 Å", "on_the_relaxed_bare_face": "each element's outermost atom lies at a depth of 0.0 Å for S and 1.6 Å for Sb", "hse06_gap_eV": 1.78, "r2scan_rvv10_gap_without_spin_orbit_coupling_eV": 1.47, "spin_orbit_coupling_included": true, "bare_ionisation_energy_eV": 6.26, "bare_electron_affinity_eV": 4.47}, "film": {"formula": "NiB", "space_group": "Cmcm", "lattice_lengths_A": [2.908, 7.304, 2.959], "face": "(111)", "cells_in_the_ending": 1, "outer_planes_before_relaxing": "NiB, NiB at 0.6 Å, NiB at 2.1 Å, NiB at 2.6 Å", "on_the_relaxed_bare_face": "each element's outermost atom lies at a depth of 0.0 Å for B and 0.2 Å for Ni", "note": "The lattice lengths are the unstrained crystal's, and the bare levels the strained film's.", "bare_work_function_eV": 5.32}, "fit": "4 cells of NiB(111) on 1 of Sb₂S₃(101), with [1-10] along [010], in 61.5 Å² and 156 atoms; the film is strained by +0.5% and −2.8% in the plane and +1.4% along its normal", "values": {"electron_barrier_eV": 0.59, "hole_barrier_eV": 1.2, "work_of_separation_J_per_m2": 0.97, "shortest_distance_across_A": 1.84, "interface_dipole_eV": 0.26}, "standard_errors": {}, "definitions": {"electron_barrier_eV": "The substrate's conduction edge less the Fermi level.", "hole_barrier_eV": "The Fermi level less the substrate's valence edge.", "work_of_separation_J_per_m2": "The energy to part the interface into two relaxed slabs, with the film still strained.", "shortest_distance_across_A": "The shortest distance between an atom of the substrate and one of the film.", "interface_dipole_eV": "How far joining raises the film's levels against the substrate's, from where a common vacuum level puts them."}, "search": ["the learned potential PET-MAD, with D3's dispersion, relaxed 32 placings, and has a work of separation of 1.02 J/m² for this one", "Sb₂S₃ ends, before relaxing and in one cell of its face, in S, S at 1.3 Å, Sb at 1.7 Å, SbS at 2.1 Å", "NiB ends, before relaxing and in one cell of its face, in NiB, NiB at 0.6 Å, NiB at 2.1 Å, NiB at 2.6 Å"], "other_endings": [], "bonding": "shortest distance across 1.84 Å (B–S, the film's atom first); contacts within 1.17 times their covalent radii and 0.7 Å of both atoms' shortest: B–S 4.9 per nm² at 1.84–1.94 Å, Ni–S 3.3 per nm² at 2.27–2.37 Å, Ni–Sb 3.3 per nm² at 2.47–2.60 Å", "structure": {"cell_A": [[3.839, 0.0, 0.0], [0.0, 16.026, 0.0], [0.0, 0.0, 50.4]], "symbols": "S S Sb S Sb Sb S Sb S S S S Sb S Sb Sb S Sb S S S S Sb S Sb Sb S Sb S S S S Sb S Sb Sb S Sb S S S S Sb S Sb Sb S Sb S S S S Sb S Sb Sb S Sb S S B Ni Ni B B Ni Ni B B Ni Ni B B Ni Ni B B Ni Ni B B Ni Ni B B Ni Ni B B Ni Ni B B Ni Ni B B Ni Ni B B Ni Ni B B Ni Ni B B Ni Ni B B Ni Ni B B Ni Ni B B Ni Ni B B Ni Ni B B Ni Ni B B Ni Ni B B Ni Ni B B Ni Ni B B Ni Ni B B Ni Ni B B Ni Ni B", "substrate_atoms": 60, "positions_from_the_learned_potential_A": [[2.88, 14.32, 7.08], [0.96, 11.51, 8.4], [0.96, 14.0, 8.66], [0.95, 8.05, 8.8], [2.87, 6.46, 9.15], [2.89, 10.73, 10.09], [0.96, 4.13, 10.17], [2.88, 2.11, 10.65], [2.88, 12.97, 11.05], [0.96, 0.45, 11.44], [2.87, 6.79, 11.61], [0.96, 10.22, 12.18], [0.95, 5.09, 12.43], [2.88, 3.07, 12.91], [0.96, 12.54, 13.01], [0.96, 0.81, 13.95], [2.88, 15.17, 14.09], [2.88, 9.3, 14.41], [2.88, 11.8, 14.73], [2.88, 6.21, 15.06], [0.96, 9.19, 16.08], [0.96, 3.59, 16.4], [0.96, 6.1, 16.73], [0.96, 0.22, 17.05], [2.88, 14.58, 17.19], [2.88, 2.83, 18.11], [0.96, 12.33, 18.19], [2.88, 10.3, 18.66], [2.88, 5.14, 19.0], [0.96, 8.61, 19.46], [2.88, 14.96, 19.69], [0.96, 2.4, 20.15], [0.96, 13.26, 20.48], [2.88, 11.23, 20.95], [0.96, 4.71, 21.03], [0.96, 8.98, 21.96], [2.88, 7.32, 22.1], [2.88, 1.44, 22.42], [2.88, 3.95, 22.74], [2.88, 14.38, 23.07], [0.96, 1.33, 24.09], [0.96, 11.76, 24.41], [0.96, 14.27, 24.74], [0.96, 8.39, 25.06], [2.88, 6.73, 25.2], [2.89, 11.01, 26.15], [1.02, 4.39, 26.21], [2.96, 2.21, 26.77], [2.85, 13.4, 26.98], [1.03, 0.65, 27.61], [2.94, 7.08, 27.74], [0.94, 10.73, 28.14], [1.01, 5.39, 28.42], [2.98, 3.28, 29.08], [1.02, 13.08, 28.91], [0.98, 1.55, 30.24], [3.02, 15.74, 30.59], [2.84, 9.39, 30.48], [2.81, 12.1, 30.58], [1.06, 7.36, 30.94], [1.2, 8.44, 43.32], [1.22, 10.5, 43.14], [3.16, 8.91, 42.82], [2.19, 7.07, 42.85], [2.26, 10.24, 41.42], [1.26, 8.35, 41.18], [0.33, 10.75, 40.77], [3.2, 8.9, 40.65], [2.29, 8.04, 39.36], [2.26, 10.18, 39.21], [0.39, 8.56, 38.79], [0.35, 10.71, 38.63], [3.3, 9.85, 37.35], [2.3, 7.99, 37.19], [1.39, 10.38, 36.78], [0.4, 8.52, 36.62], [3.33, 7.65, 35.35], [3.31, 9.82, 35.21], [1.42, 8.18, 34.8], [1.38, 10.35, 34.6], [0.52, 9.51, 33.26], [3.36, 7.64, 33.27], [2.46, 10.02, 32.85], [1.49, 8.21, 32.57], [2.16, 12.44, 43.32], [2.18, 14.51, 43.14], [0.28, 12.92, 42.82], [3.15, 11.08, 42.85], [3.22, 14.24, 41.42], [2.22, 12.36, 41.18], [1.29, 14.76, 40.77], [0.32, 12.9, 40.65], [3.25, 12.04, 39.36], [3.22, 14.19, 39.21], [1.35, 12.57, 38.79], [1.31, 14.72, 38.63], [0.42, 13.86, 37.35], [3.26, 12.0, 37.19], [2.35, 14.39, 36.78], [1.37, 12.53, 36.62], [0.45, 11.68, 35.34], [0.44, 13.81, 35.21], [2.39, 12.21, 34.79], [2.35, 14.34, 34.57], [1.46, 13.51, 33.19], [0.49, 11.7, 33.2], [3.38, 14.11, 32.87], [2.44, 12.23, 32.44], [3.12, 0.42, 43.32], [3.14, 2.49, 43.14], [1.24, 0.9, 42.82], [0.27, 15.09, 42.85], [0.34, 2.22, 41.42], [3.18, 0.34, 41.18], [2.25, 2.74, 40.77], [1.28, 0.88, 40.65], [0.37, 0.02, 39.36], [0.34, 2.17, 39.21], [2.31, 0.55, 38.79], [2.27, 2.7, 38.63], [1.38, 1.84, 37.35], [0.38, 16.01, 37.19], [3.31, 2.36, 36.77], [2.32, 0.51, 36.61], [1.4, 15.67, 35.34], [1.39, 1.78, 35.18], [3.33, 0.17, 34.8], [3.31, 2.31, 34.57], [2.45, 1.47, 33.19], [1.42, 15.7, 33.22], [0.54, 2.07, 32.76], [3.36, 0.15, 32.42], [0.24, 4.43, 43.32], [0.26, 6.5, 43.14], [2.2, 4.91, 42.82], [1.23, 3.07, 42.85], [1.3, 6.23, 41.42], [0.3, 4.34, 41.18], [3.21, 6.74, 40.77], [2.24, 4.89, 40.65], [1.33, 4.03, 39.36], [1.3, 6.18, 39.21], [3.27, 4.55, 38.79], [3.23, 6.71, 38.63], [2.34, 5.84, 37.35], [1.34, 3.99, 37.19], [0.43, 6.36, 36.76], [3.27, 4.51, 36.62], [2.37, 3.64, 35.34], [2.36, 5.79, 35.18], [0.47, 4.17, 34.81], [0.44, 6.3, 34.58], [3.38, 5.45, 33.2], [2.42, 3.64, 33.17], [1.47, 6.01, 32.8], [0.54, 4.11, 32.67]], "relaxed_positions_A": [[2.88, 14.32, 7.08], [0.96, 11.51, 8.4], [0.96, 14.0, 8.66], [0.95, 8.05, 8.8], [2.87, 6.46, 9.15], [2.89, 10.73, 10.09], [0.96, 4.13, 10.17], [2.88, 2.11, 10.65], [2.88, 12.97, 11.05], [0.96, 0.45, 11.44], [2.87, 6.79, 11.61], [0.96, 10.22, 12.18], [0.95, 5.09, 12.43], [2.88, 3.07, 12.91], [0.96, 12.54, 13.01], [0.96, 0.81, 13.95], [2.88, 15.17, 14.09], [2.88, 9.3, 14.41], [2.88, 11.8, 14.73], [2.88, 6.21, 15.06], [0.96, 9.19, 16.08], [0.96, 3.59, 16.4], [0.96, 6.1, 16.73], [0.96, 0.22, 17.05], [2.88, 14.58, 17.19], [2.88, 2.83, 18.11], [0.96, 12.33, 18.19], [2.88, 10.3, 18.66], [2.88, 5.14, 19.0], [0.96, 8.61, 19.46], [2.88, 14.96, 19.69], [0.96, 2.4, 20.15], [0.96, 13.26, 20.48], [2.88, 11.23, 20.95], [0.96, 4.71, 21.03], [0.96, 8.98, 21.96], [2.88, 7.32, 22.1], [2.88, 1.44, 22.42], [2.88, 3.95, 22.74], [2.88, 14.38, 23.07], [0.96, 1.33, 24.09], [0.96, 11.76, 24.41], [0.96, 14.27, 24.74], [0.96, 8.39, 25.06], [2.88, 6.73, 25.2], [2.91, 11.0, 26.12], [1.03, 4.5, 26.23], [2.99, 2.29, 26.84], [2.85, 13.42, 26.9], [1.06, 0.7, 27.6], [2.94, 7.19, 27.73], [0.92, 10.8, 28.08], [1.03, 5.51, 28.44], [2.99, 3.36, 29.12], [1.02, 13.12, 28.85], [1.03, 1.57, 30.3], [3.04, 15.78, 30.54], [2.75, 9.64, 30.52], [2.81, 12.17, 30.59], [0.76, 7.19, 31.24], [1.23, 8.37, 43.4], [1.25, 10.44, 43.22], [3.19, 8.84, 42.9], [2.21, 7.0, 42.93], [2.29, 10.17, 41.49], [1.29, 8.28, 41.26], [0.36, 10.68, 40.85], [3.22, 8.83, 40.73], [2.32, 7.97, 39.44], [2.29, 10.11, 39.29], [0.42, 8.49, 38.87], [0.38, 10.64, 38.71], [3.33, 9.78, 37.43], [2.33, 7.92, 37.27], [1.42, 10.3, 36.87], [0.43, 8.45, 36.67], [3.37, 7.58, 35.39], [3.32, 9.75, 35.28], [1.46, 8.09, 34.82], [1.4, 10.29, 34.69], [0.51, 9.46, 33.35], [3.39, 7.53, 33.26], [2.46, 9.97, 32.95], [1.51, 8.14, 32.63], [2.19, 12.38, 43.4], [2.21, 14.44, 43.22], [0.31, 12.85, 42.9], [3.17, 11.01, 42.93], [3.25, 14.17, 41.49], [2.25, 12.29, 41.26], [1.32, 14.69, 40.85], [0.34, 12.83, 40.73], [3.28, 11.98, 39.44], [3.25, 14.12, 39.29], [1.38, 12.5, 38.87], [1.34, 14.65, 38.71], [0.45, 13.79, 37.43], [3.29, 11.93, 37.27], [2.38, 14.32, 36.86], [1.4, 12.46, 36.69], [0.47, 11.61, 35.42], [0.45, 13.74, 35.29], [2.41, 12.14, 34.87], [2.35, 14.26, 34.64], [1.47, 13.44, 33.25], [0.49, 11.62, 33.27], [3.4, 14.01, 32.97], [2.44, 12.17, 32.49], [3.15, 0.36, 43.4], [3.17, 2.42, 43.22], [1.27, 0.83, 42.9], [0.29, 15.02, 42.93], [0.37, 2.15, 41.49], [3.21, 0.27, 41.26], [2.28, 2.67, 40.85], [1.3, 0.82, 40.73], [0.4, -0.04, 39.44], [0.37, 2.1, 39.29], [2.34, 0.48, 38.87], [2.3, 2.63, 38.71], [1.41, 1.77, 37.43], [0.41, 15.94, 37.27], [3.35, 2.28, 36.85], [2.35, 0.44, 36.69], [1.42, 15.6, 35.42], [1.41, 1.7, 35.24], [3.35, 0.08, 34.85], [3.32, 2.22, 34.61], [2.47, 1.36, 33.25], [1.42, 15.6, 33.27], [0.56, 1.93, 32.83], [3.35, 0.02, 32.42], [0.27, 4.36, 43.4], [0.29, 6.43, 43.22], [2.23, 4.84, 42.9], [1.25, 3.0, 42.93], [1.33, 6.16, 41.49], [0.33, 4.27, 41.26], [3.24, 6.68, 40.85], [2.26, 4.82, 40.73], [1.36, 3.96, 39.44], [1.33, 6.11, 39.29], [3.3, 4.49, 38.87], [3.26, 6.64, 38.71], [2.37, 5.78, 37.43], [1.37, 3.92, 37.27], [0.47, 6.29, 36.85], [3.31, 4.43, 36.69], [2.42, 3.55, 35.42], [2.37, 5.71, 35.27], [0.52, 4.06, 34.87], [0.46, 6.22, 34.66], [3.4, 5.33, 33.34], [2.44, 3.52, 33.21], [1.5, 5.84, 32.91], [0.54, 4.0, 32.73]], "largest_force_eV_per_A": 0.037}, "notes_on_the_results": {"warnings": ["The joined cell has rearranged, moving an atom of S in Sb₂S₃ by 2.5 Å, and another search could end elsewhere."]}, "run_times": ["structure search with the learned potential PET-MAD and D3 (156 atoms): 384 s on 16 vCPUs (AMD EPYC).", "r²SCAN+rVV10 potentials and edges of a bulk crystal in our DFT code (20 atoms): 6 s on 16 vCPUs (AMD EPYC).", "HSE06 band edges of a bulk crystal in our DFT code (20 atoms): 18 s on 16 vCPUs (AMD EPYC).", "r²SCAN+rVV10 relaxation of a slab in our DFT code, 3 runs (60 to 156 atoms): 49 to 670 s each on 16 vCPUs (AMD EPYC, Intel Xeon).", "r²SCAN+rVV10 single point of a slab in our DFT code, 3 runs (60 to 156 atoms): 129 to 307 s each on 16 vCPUs (Intel Xeon)."]}